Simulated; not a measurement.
{"series": "Thermal ALD from Ti(N(CH3)2)4 and Al(CH3)2Cl and then H2", "what_changes": "the film or its face", "about": "These values are gathered from the members' own records, and the series may have further members that aren't given here. A pair of members is compared in the methods that have both. The methods disagree on it if two put it in opposite orders, each by more than any stated margin, and it's otherwise too close to tell if one is within that margin. Signs are counted likewise. A percentage is null where the mean size is within the margin. Agreement between methods doesn't show that they're right.", "quantities": [{"quantity": "the lowest temperature at which one dose of the precursor by itself leaves a C atom a nm² in broken ligands, in K", "methods_and_checks": ["Our own mean-field simulations of thermal ALD on one face of the film, every 25 °C from 50 to 650 °C, with rate constants from plane-wave DFT: rev-vdW-DF2's structures and vibrations, and each functional's single points. Doses are 10 Pa of the precursor for 2 s and 100 Pa of each co-reactant for 10 s. optB88-vdW is close kin to rev-vdW-DF2, and RPBE has no dispersion, which can give a molecule a false barrier to landing. The model has only the film's own surface and buries free carbon only where a quantity says so, so it can miss the decomposition that ends a real window. It assumes that by-products never return, so that an uphill cycle can run, that a dose of Si or B limits itself, and that just one layer of a compound film can react in a cycle, and mixes freely. It also assumes that H and a co-reactant's own species don't crowd the precursor's, though in DFT's layers they do. Many windows rest on that, so a note gives rev-vdW-DF2's value with shared crowding where it differs. Each cycle has its own list of steps, whose choice can change a carbon-bearing precursor's growth hundreds of times, and decide whether there is any. A full layer can jam, since a step's products need their whole size in it, which can give a false lack of growth. Growth can be very sensitive to those sizes: making one residue 7% smaller cut one cycle's a hundredfold, and giving fragments that differ only in H their own sizes, in place of one, moved some onsets by over 200 K, in several functionals alike. Growth counts as the film's where it's near its composition, the precursor doesn't go on depositing with its residues, and no one foreign solid stays favoured, with over one atom a nm² of its foreign elements on the face, through all the doses (in unlimited growth, the precursor's) of the last cycle, or of most of the last ones where they swing. One usually is after some dose, so a real film may be impure. Growth doesn't count as self-limited where a longer dose of the precursor, or of a co-reactant with Al or Zn, was found to raise the deposit steeply, to several layers. All four functionals put every checked deposition from a halide, a carbonyl or RuO4 too far uphill, by about half of its enthalpy's mean size, so a lack of growth, or etching, may be false even where they agree. This model missed our pass mark against published processes (70% of each outcome right, and temperatures within 50 K, better than guessing their median and 75% in order). So did an earlier version, whose cases guided its changes. It ran at its own doses, on flat faces, and is fitted to no case, but wasn't built blind to any. Growth counted, self-limited or not, at any temperature that the paper tried, unless one foreign solid stayed favoured. The figures are rev-vdW-DF2's. Its new cases are too few for a pass. Of 6 processes that grew the metal, it grew it in 3, but all of those are just old cases with one more dose. In 6 that grew an oxide or a nitride, it grew no metal, but nothing else either. For 7 precursors, its temperatures of decomposition were a mean 219 K from the published ones (42% of the absolute temperature; +162 K with its sign), or 120 K (23%; +40 K) if their carbon can become graphite, against 85 K for guessing their median. Many of the published ones are only upper bounds, and one is disputed. On the old cases, which are no test of the changes, it grew the metal in 19 of the 24 that did (RPBE in 4, and rev-vdW-DF2 in 2 if every adsorbate crowds every other), and wrongly in 3 of the 11 that didn't. It was off by 78 K (16%; +58 K) in 18 lowest reported temperatures of growth, against 47 K for guessing, and by 267 K (50%; +255 K) in 8 of decomposition, or 126 K (24%; +37 K) with graphite, against 86 K. Temperatures outside 50 to 650 °C count as those ends, and without graphite 9 of the 15 precursors didn't decompose below 650 °C. Most of the processes that grew the metal burn the ligands of Ru, Rh or Ir, and none confirms the model's growth from a chloride, or of a silicide or an aluminide. The model also missed our pass mark on published processes for Co, Cu, Ni, Pt, W and four nitrides, with no silicide or aluminide among them. They were listed beforehand, but the model was then changed after runs on closely related cycles, and a few weren't calculated. In rev-vdW-DF2 it grew the metal in 13 of 15 that did (7 if every adsorbate crowds every other, and 4 in RPBE), though two of those were only a Cu precursor's own decomposition. The count stayed at 13 until more of nitrogen's steps were added, which made it 14, but that came after these results had been seen, so the gain is no test. It grew the metal in just 2 of 12 more that had been set aside as poorer tests. It grew a conducting nitride in 2 of 10 that did, and only from 450 °C. Of 28 that gave an oxide, another nitride or nothing, it wrongly grew the conductor in 11 (4 with that crowding), and nothing in 14. With O₂ or O₃ as the only co-reactant, all 12 processes of Co, Cu, Ni and W really gave oxides, but it gave the metal in 7. It was off by a mean 122 K (23% of the absolute temperature; +89 K with its sign) in 11 lowest reported temperatures of growth, most of all on the nitrides, against 79 K for guessing their median. In 11 temperatures of decomposition, many only bounds and none on Cu or Ni, it was off by 264 K (51%; +264 K), or 135 K (26%; +84 K) with graphite, against 66 K. Those figures count as 650 °C the 2 that didn't grow below that, and the 7 that didn't decompose (1 with graphite)."], "members": [{"member": "Al₃Ti(110)", "note": "None up to 923 K in RPBE. The precursor's carbon has no sink in the model's main runs, so any that stays shuts the face, and limits the growth by assumption. A lack of deposition by the precursor alone, or a window's upper end, is therefore no sign that it's stable. In the other limit, if its carbon can also become graphite with no barrier, which may be too easy, the precursor alone first goes on depositing at 625 °C in rev-vdW-DF2. Only bare C atoms and chains become graphite, so any other fragments can jam the face, and delay that by over 100 K. Near or below the simulated amounts of C* and N*, DFT's layers rebuild the face or react, so their saturation is unsure, and a real face may go on reacting.", "rev-vdW-DF2": 373.0, "r²SCAN+rVV10": 398.0, "optB88-vdW": 373.0}, {"member": "γ-TiAl(110)", "note": "None up to 923 K in RPBE. The precursor's carbon has no sink in the model's main runs, so any that stays shuts the face, and limits the growth by assumption. A lack of deposition by the precursor alone, or a window's upper end, is therefore no sign that it's stable. In the other limit, if its carbon can also become graphite with no barrier, which may be too easy, the precursor alone still stops up to 650 °C in rev-vdW-DF2. Other residues, or fragments that don't reach bare C, can still shut the face, so that is no sign of stability either. Near or below the simulated amounts of C*, DFT's layers rebuild the face or react, so their saturation is unsure, and a real face may go on reacting.", "rev-vdW-DF2": 373.0, "r²SCAN+rVV10": 398.0, "optB88-vdW": 373.0}], "agreement": {"margin": 25.0, "all methods": {"on_each_member's_sign": {"agree": 2, "disagree": 0}, "on_each_pair's_order": {"agree": 0, "disagree": 0, "too_close_to_tell": 1}}, "r²SCAN+rVV10 against rev-vdW-DF2": {"on_each_member's_sign": {"agree": 2, "disagree": 0}, "on_each_pair's_order": {"agree": 0, "disagree": 0, "too_close_to_tell": 1}, "mean_difference": 25.0, "mean_absolute_difference_as_percent_of_the_mean_size": 6.7, "mean_absolute_difference_in_changes_between_members_as_percent_of_their_mean_size": null}, "optB88-vdW against rev-vdW-DF2": {"on_each_member's_sign": {"agree": 2, "disagree": 0}, "on_each_pair's_order": {"agree": 0, "disagree": 0, "too_close_to_tell": 1}, "mean_difference": 0.0, "mean_absolute_difference_as_percent_of_the_mean_size": 0.0, "mean_absolute_difference_in_changes_between_members_as_percent_of_their_mean_size": null}}}, {"quantity": "the width of the film's window of self-limited growth up to 400 °C, in K (25 for each temperature in it)", "methods_and_checks": ["Our own mean-field simulations of thermal ALD on one face of the film, every 25 °C from 50 to 650 °C, with rate constants from plane-wave DFT: rev-vdW-DF2's structures and vibrations, and each functional's single points. Doses are 10 Pa of the precursor for 2 s and 100 Pa of each co-reactant for 10 s. optB88-vdW is close kin to rev-vdW-DF2, and RPBE has no dispersion, which can give a molecule a false barrier to landing. The model has only the film's own surface and buries free carbon only where a quantity says so, so it can miss the decomposition that ends a real window. It assumes that by-products never return, so that an uphill cycle can run, that a dose of Si or B limits itself, and that just one layer of a compound film can react in a cycle, and mixes freely. It also assumes that H and a co-reactant's own species don't crowd the precursor's, though in DFT's layers they do. Many windows rest on that, so a note gives rev-vdW-DF2's value with shared crowding where it differs. Each cycle has its own list of steps, whose choice can change a carbon-bearing precursor's growth hundreds of times, and decide whether there is any. A full layer can jam, since a step's products need their whole size in it, which can give a false lack of growth. Growth can be very sensitive to those sizes: making one residue 7% smaller cut one cycle's a hundredfold, and giving fragments that differ only in H their own sizes, in place of one, moved some onsets by over 200 K, in several functionals alike. Growth counts as the film's where it's near its composition, the precursor doesn't go on depositing with its residues, and no one foreign solid stays favoured, with over one atom a nm² of its foreign elements on the face, through all the doses (in unlimited growth, the precursor's) of the last cycle, or of most of the last ones where they swing. One usually is after some dose, so a real film may be impure. Growth doesn't count as self-limited where a longer dose of the precursor, or of a co-reactant with Al or Zn, was found to raise the deposit steeply, to several layers. All four functionals put every checked deposition from a halide, a carbonyl or RuO4 too far uphill, by about half of its enthalpy's mean size, so a lack of growth, or etching, may be false even where they agree. This model missed our pass mark against published processes (70% of each outcome right, and temperatures within 50 K, better than guessing their median and 75% in order). So did an earlier version, whose cases guided its changes. It ran at its own doses, on flat faces, and is fitted to no case, but wasn't built blind to any. Growth counted, self-limited or not, at any temperature that the paper tried, unless one foreign solid stayed favoured. The figures are rev-vdW-DF2's. Its new cases are too few for a pass. Of 6 processes that grew the metal, it grew it in 3, but all of those are just old cases with one more dose. In 6 that grew an oxide or a nitride, it grew no metal, but nothing else either. For 7 precursors, its temperatures of decomposition were a mean 219 K from the published ones (42% of the absolute temperature; +162 K with its sign), or 120 K (23%; +40 K) if their carbon can become graphite, against 85 K for guessing their median. Many of the published ones are only upper bounds, and one is disputed. On the old cases, which are no test of the changes, it grew the metal in 19 of the 24 that did (RPBE in 4, and rev-vdW-DF2 in 2 if every adsorbate crowds every other), and wrongly in 3 of the 11 that didn't. It was off by 78 K (16%; +58 K) in 18 lowest reported temperatures of growth, against 47 K for guessing, and by 267 K (50%; +255 K) in 8 of decomposition, or 126 K (24%; +37 K) with graphite, against 86 K. Temperatures outside 50 to 650 °C count as those ends, and without graphite 9 of the 15 precursors didn't decompose below 650 °C. Most of the processes that grew the metal burn the ligands of Ru, Rh or Ir, and none confirms the model's growth from a chloride, or of a silicide or an aluminide. The model also missed our pass mark on published processes for Co, Cu, Ni, Pt, W and four nitrides, with no silicide or aluminide among them. They were listed beforehand, but the model was then changed after runs on closely related cycles, and a few weren't calculated. In rev-vdW-DF2 it grew the metal in 13 of 15 that did (7 if every adsorbate crowds every other, and 4 in RPBE), though two of those were only a Cu precursor's own decomposition. The count stayed at 13 until more of nitrogen's steps were added, which made it 14, but that came after these results had been seen, so the gain is no test. It grew the metal in just 2 of 12 more that had been set aside as poorer tests. It grew a conducting nitride in 2 of 10 that did, and only from 450 °C. Of 28 that gave an oxide, another nitride or nothing, it wrongly grew the conductor in 11 (4 with that crowding), and nothing in 14. With O₂ or O₃ as the only co-reactant, all 12 processes of Co, Cu, Ni and W really gave oxides, but it gave the metal in 7. It was off by a mean 122 K (23% of the absolute temperature; +89 K with its sign) in 11 lowest reported temperatures of growth, most of all on the nitrides, against 79 K for guessing their median. In 11 temperatures of decomposition, many only bounds and none on Cu or Ni, it was off by 264 K (51%; +264 K), or 135 K (26%; +84 K) with graphite, against 66 K. Those figures count as 650 °C the 2 that didn't grow below that, and the 7 that didn't decompose (1 with graphite)."], "members": [{"member": "Al₃Ti(110)", "note": "The precursor's carbon has no sink in the model's main runs, so any that stays shuts the face, and limits the growth by assumption. A lack of deposition by the precursor alone, or a window's upper end, is therefore no sign that it's stable. In the other limit, if its carbon can also become graphite with no barrier, which may be too easy, the precursor alone first goes on depositing at 625 °C in rev-vdW-DF2. Only bare C atoms and chains become graphite, so any other fragments can jam the face, and delay that by over 100 K. No calculated solid limits how fast AlHCl2 can leave, so that volatility is assumed. Up to 400 °C the film is etched as TiCl4 in only some functionals (225 to 275 °C in RPBE), so that may be their error. Near or below the simulated amounts of C* and N*, DFT's layers rebuild the face or react, so their saturation is unsure, and a real face may go on reacting.", "rev-vdW-DF2": 0.0, "r²SCAN+rVV10": 0.0, "optB88-vdW": 0.0, "RPBE": 0.0}, {"member": "γ-TiAl(110)", "note": "The precursor's carbon has no sink in the model's main runs, so any that stays shuts the face, and limits the growth by assumption. A lack of deposition by the precursor alone, or a window's upper end, is therefore no sign that it's stable. In the other limit, if its carbon can also become graphite with no barrier, which may be too easy, the precursor alone still stops up to 650 °C in rev-vdW-DF2. Other residues, or fragments that don't reach bare C, can still shut the face, so that is no sign of stability either. Up to 400 °C the film is etched as TiCl4 in only some functionals (200 to 250 °C in rev-vdW-DF2; 200 to 250 °C in optB88-vdW), so that may be their error. Near or below the simulated amounts of C*, DFT's layers rebuild the face or react, so their saturation is unsure, and a real face may go on reacting.", "rev-vdW-DF2": 0.0, "r²SCAN+rVV10": 0.0, "optB88-vdW": 0.0, "RPBE": 0.0}], "agreement": {"margin": 25.0, "all methods but RPBE": {"on_each_member's_sign": {"agree": 0, "disagree": 0, "too_close_to_tell": 2}, "on_each_pair's_order": {"agree": 0, "disagree": 0, "too_close_to_tell": 1}}, "all methods": {"on_each_member's_sign": {"agree": 0, "disagree": 0, "too_close_to_tell": 2}, "on_each_pair's_order": {"agree": 0, "disagree": 0, "too_close_to_tell": 1}}, "r²SCAN+rVV10 against rev-vdW-DF2": {"on_each_member's_sign": {"agree": 0, "disagree": 0, "too_close_to_tell": 2}, "on_each_pair's_order": {"agree": 0, "disagree": 0, "too_close_to_tell": 1}, "mean_difference": 0.0, "mean_absolute_difference_as_percent_of_the_mean_size": null, "mean_absolute_difference_in_changes_between_members_as_percent_of_their_mean_size": null}, "optB88-vdW against rev-vdW-DF2": {"on_each_member's_sign": {"agree": 0, "disagree": 0, "too_close_to_tell": 2}, "on_each_pair's_order": {"agree": 0, "disagree": 0, "too_close_to_tell": 1}, "mean_difference": 0.0, "mean_absolute_difference_as_percent_of_the_mean_size": null, "mean_absolute_difference_in_changes_between_members_as_percent_of_their_mean_size": null}, "RPBE against rev-vdW-DF2": {"on_each_member's_sign": {"agree": 0, "disagree": 0, "too_close_to_tell": 2}, "on_each_pair's_order": {"agree": 0, "disagree": 0, "too_close_to_tell": 1}, "mean_difference": 0.0, "mean_absolute_difference_as_percent_of_the_mean_size": null, "mean_absolute_difference_in_changes_between_members_as_percent_of_their_mean_size": null}}}]}